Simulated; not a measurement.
{"material": "Cmcm CaPtO₃(010) on P6₃/mmc Zr₂N₂S(0001)", "family": "junctions of semiconductors and insulators", "design": {"substrate": "Zr2N2S", "film": "CaPtO3", "fit": 1}, "method": "One abrupt interface between two stoichiometric slabs in vacuum, at 0 K, with the film strained to the substrate. Indices are on the axes of each space group's standard setting. Each crystal was relaxed beforehand in r²SCAN+rVV10 in VASP. The learned potential PET-MAD ranked its faces and endings, and with D3 chose the arrangement, and but for magnetic metals and some other magnets set the film's thinning and inner displacements and each slab's far face, which DFT holds as they are. r²SCAN+rVV10 in our DFT code (PAW, 480 eV, dipole correction) relaxed up to 6 Å on each side of the interface, and the same atoms of each slab alone, for up to three pairs of endings. The values are those of the pair with the highest work of separation less the cost of its two cuts, which is the potential's less what the bare slabs gain in DFT. Band edges are those of the unstrained bulk crystals in HSE06, plus any spin–orbit shift from r²SCAN in VASP, lined up by the atoms' potentials in each slab's middle, and followed to the interface along any field there.", "check_against_measurements": {"summary": "The valence offsets were compared with published measurements on 103 pairs, whatever face was measured, and the conduction offsets on 40, many of them derived from measured gaps. They were 0.91 and 0.93 eV off (root mean square). Half of the valence offsets were within 0.38 eV, but 19 missed by over 1 eV, and the worst by 3.9 eV. Sorted afterwards, those with a face that is said to be made neutral by a partly filled plane, or with a warning of a field, did no better than predicting no change, and those with a gap of over 6 eV were about 1.2 eV off. The work and the dipole are unchecked. About a fifth of the library was added after this comparison: most of its magnets, ordered alloys and semimetals, every crystal of over 24 atoms, and those with Pr, Nd or a noble gas.", "properties": {"valence offset": {"bar": "missed, with a mean error in a change of 0.92 eV, against a bar of 0.35 and 1.76 for predicting no change", "least_change_taken_as_resolved": "0.95 eV"}, "conduction offset": {"bar": "missed, with a mean error in a change of 0.70 eV, against a bar of 0.35 and 1.42 for predicting no change", "least_change_taken_as_resolved": "0.95 eV"}}}, "known_limit": "Our DFT code often warns that a k-mesh, which is shifted off Γ, lacks the crystal's symmetry. For 107 bulk crystals with that warning, the HSE06 gaps were within 0.1 eV of VASP's. Its effect on the slabs is untested.", "warnings": ["Nothing tests how far the two crystals would react in time, or whether this interface could be grown. Other faces, endings or oxygen contents can give very different values."], "caution": "Some of these results are doubtful; see the notes after them.", "substrate": {"formula": "Zr2N2S", "space_group": "P6_3/mmc", "lattice_lengths_A": [3.612, 3.612, 12.842], "face": "(0001)", "cells_in_the_ending": 1, "outer_planes_before_relaxing": "N, Zr at 0.4 Å, S at 2.3 Å", "on_the_relaxed_bare_face": "each element's outermost atom lies at a depth of 0.0 Å for N, 0.5 Å for Zr and 2.4 Å for S", "hse06_gap_eV": 1.43, "r2scan_rvv10_gap_without_spin_orbit_coupling_eV": 0.88, "spin_orbit_coupling_included": true, "bare_ionisation_energy_eV": 5.73, "bare_electron_affinity_eV": 4.3}, "film": {"formula": "CaPtO3", "space_group": "Cmcm", "lattice_lengths_A": [3.142, 9.849, 7.357], "face": "(010)", "cells_in_the_ending": 1, "outer_planes_before_relaxing": "O, Pt at 1.3 Å, O at 2.1 Å, O at 2.5 Å (the cut goes through a plane of O₂, and leaves it partly filled, with O)", "on_the_relaxed_bare_face": "each element's outermost atom lies at a depth of 0.0 Å for O, 1.2 Å for Pt and 3.6 Å for Ca", "note": "The lattice lengths are the unstrained crystal's, and the bare levels the strained film's.", "hse06_gap_eV": 3.11, "r2scan_rvv10_gap_without_spin_orbit_coupling_eV": 1.64, "spin_orbit_coupling_included": true, "bare_ionisation_energy_eV": 9.01, "bare_electron_affinity_eV": 5.9}, "fit": "2 cells of CaPtO₃(010) on 4 of Zr₂N₂S(0001), with [100] along [1-100], in 45.2 Å² and 180 atoms; the film is strained by −0.4% and −1.8% in the plane and +1.2% along its normal", "values": {"valence_offset_eV": -1.71, "conduction_offset_eV": -0.03, "work_of_separation_J_per_m2": 1.51, "shortest_distance_across_A": 2.11, "interface_dipole_eV": 1.57, "alignment": "between types I and II, as the two conduction edges are nearly level"}, "standard_errors": {}, "definitions": {"valence_offset_eV": "The film's valence edge less the substrate's.", "conduction_offset_eV": "The film's conduction edge less the substrate's.", "work_of_separation_J_per_m2": "The energy to part the interface into two relaxed slabs, with the film still strained.", "shortest_distance_across_A": "The shortest distance between an atom of the substrate and one of the film.", "interface_dipole_eV": "How far joining raises the film's levels against the substrate's, from where a common vacuum level puts them."}, "search": ["the learned potential PET-MAD, with D3's dispersion, relaxed 30 placings of 3 pairs of endings, and has a work of separation of 1.46 J/m² for this one", "Zr₂N₂S ends, before relaxing and in one cell of its face, in N, Zr at 0.4 Å, S at 2.3 Å", "CaPtO₃ ends, before relaxing and in one cell of its face, in O, Pt at 1.3 Å, O at 2.1 Å, O at 2.5 Å (the cut goes through a plane of O₂, and leaves it partly filled, with O)"], "other_endings": ["in the same DFT with CaPtO₃ ending in Ca, O₂ at 1.2 Å, O at 1.7 Å, Pt₂ at 2.5 Å (the cut goes through a plane of Ca₂, and leaves it partly filled, with Ca), which ranks 0.67 J/m² behind: valence offset +0.40 eV, conduction offset +2.08 eV, dipole −2.56 eV and work of separation 0.82 J/m², with a bare ionisation energy of 2.76 eV for CaPtO₃ and Ca–N nearest across (its joined cell's furthest atom, of Ca, moved 0.39 Å; less sure, for charge in r²SCAN's own bands and states deep in a bare slab's gap)", "in the same DFT with CaPtO₃ ending in Ca, O₂ at 1.2 Å, O at 1.6 Å, Pt₂ at 2.5 Å (the cut goes through a plane of Ca₂, and leaves it partly filled, with Ca), which ranks 0.67 J/m² behind: valence offset −0.03 eV, conduction offset +1.65 eV, dipole −2.41 eV and work of separation 0.95 J/m², with a bare ionisation energy of 3.35 eV for CaPtO₃ and Ca–N nearest across (its joined cell's furthest atom, of Ca, moved 0.52 Å; less sure, for a field in a slab, next to no gap in the joined cell and states deep in a bare slab's gap)"], "bonding": "shortest distance across 2.11 Å (Pt–N, the film's atom first); contacts within 1.17 times their covalent radii and 0.7 Å of both atoms' shortest: Pt–N 4.4 per nm² at 2.11–2.20 Å, O–Zr 4.4 per nm² at 2.14 Å", "structure": {"cell_A": [[0.0, 6.256, 0.0], [-7.223, 0.0, 0.0], [0.0, 0.0, 67.2]], "symbols": "N Zr S Zr N N Zr S Zr N N Zr S Zr N N Zr S Zr N N Zr S Zr N N Zr S Zr N N Zr S Zr N N Zr S Zr N N Zr S Zr N N Zr S Zr N N Zr S Zr N N Zr S Zr N N Zr S Zr N N Zr S Zr N N Zr S Zr N N Zr S Zr N O Pt O O Ca Ca O O O Pt Pt O O O Ca Ca O O O Pt Pt O O O Ca Ca O O O Pt Pt O O O Ca Ca O O O Pt Pt O O O Ca Ca O O Pt O O Pt O O Ca Ca O O O Pt Pt O O O Ca Ca O O O Pt Pt O O O Ca Ca O O O Pt Pt O O O Ca Ca O O O Pt Pt O O O Ca Ca O O Pt O", "substrate_atoms": 80, "positions_from_the_learned_potential_A": [[-1.8, 1.05, 7.42], [-3.61, 2.09, 7.96], [-3.61, 0.0, 9.83], [-3.61, 2.09, 11.73], [-1.81, 1.04, 12.16], [-3.61, 2.09, 13.91], [-1.81, 1.04, 14.35], [-3.61, -0.0, 16.25], [-1.81, 1.04, 18.14], [-3.61, 2.09, 18.59], [-1.81, 1.04, 20.33], [-3.61, 2.09, 20.77], [-3.61, -0.0, 22.67], [-3.61, 2.09, 24.56], [-1.81, 1.04, 25.01], [-3.61, 2.09, 26.74], [-1.81, 1.04, 27.2], [-3.63, 0.02, 29.07], [-1.94, 0.99, 31.11], [-3.99, 2.14, 31.33], [-3.61, 4.18, 7.42], [-5.42, 5.22, 7.96], [-5.42, 3.13, 9.83], [-5.42, 5.21, 11.73], [-3.61, 4.17, 12.16], [-5.42, 5.21, 13.91], [-3.61, 4.17, 14.35], [-5.42, 3.13, 16.25], [-3.61, 4.17, 18.14], [-5.42, 5.21, 18.59], [-3.61, 4.17, 20.33], [-5.42, 5.21, 20.77], [-5.42, 3.13, 22.67], [-5.42, 5.21, 24.56], [-3.61, 4.17, 25.01], [-5.41, 5.21, 26.72], [-3.61, 4.18, 27.18], [-5.48, 3.15, 29.04], [-3.54, 4.2, 30.9], [-5.33, 5.23, 31.61], [-5.42, 1.05, 7.42], [-7.22, 2.09, 7.96], [-7.22, 0.0, 9.83], [-0.0, 2.09, 11.73], [-5.42, 1.04, 12.16], [0.0, 2.09, 13.91], [-5.42, 1.04, 14.35], [0.0, 0.0, 16.25], [-5.42, 1.04, 18.14], [0.0, 2.09, 18.59], [-5.42, 1.04, 20.33], [0.0, 2.09, 20.77], [0.0, 0.0, 22.67], [0.0, 2.09, 24.56], [-5.42, 1.04, 25.01], [-0.01, 2.08, 26.73], [-5.42, 1.04, 27.19], [-7.17, 6.25, 29.02], [-5.65, 1.03, 30.96], [-0.15, 2.08, 31.51], [-7.22, 4.18, 7.42], [-1.8, 5.22, 7.96], [-1.81, 3.13, 9.83], [-1.81, 5.21, 11.73], [0.0, 4.17, 12.16], [-1.81, 5.21, 13.91], [0.0, 4.17, 14.35], [-1.81, 3.13, 16.25], [0.0, 4.17, 18.14], [-1.81, 5.21, 18.59], [0.0, 4.17, 20.33], [-1.81, 5.21, 20.77], [-1.81, 3.13, 22.67], [-1.81, 5.21, 24.56], [0.0, 4.17, 25.01], [-1.81, 5.21, 26.73], [-7.22, 4.17, 27.18], [-1.83, 3.08, 29.06], [-7.19, 4.11, 30.94], [-1.63, 5.22, 31.21], [-7.07, 2.22, 59.78], [-0.02, 0.66, 58.63], [-5.54, 0.65, 57.66], [-0.63, 5.35, 57.35], [-1.84, 0.65, 56.12], [-5.71, 5.34, 56.13], [-4.1, 0.66, 54.99], [-7.06, 0.65, 54.89], [-1.99, 5.35, 54.51], [-0.19, 5.34, 53.63], [-3.8, 5.35, 53.68], [-5.61, 5.34, 52.81], [-3.46, 0.66, 52.38], [-0.53, 0.65, 52.38], [-2.0, 2.22, 51.18], [-5.61, 0.65, 51.15], [-4.14, 5.34, 49.95], [-7.08, 5.35, 49.95], [-2.0, 0.66, 49.53], [-0.19, 0.66, 48.68], [-3.8, 0.65, 48.68], [-5.61, 0.65, 47.82], [-3.46, 5.35, 47.4], [-0.53, 5.34, 47.4], [-2.0, 0.66, 46.2], [-5.61, 5.35, 46.17], [-4.14, 0.65, 44.97], [-7.08, 0.66, 44.97], [-2.0, 5.35, 44.54], [-0.19, 5.35, 43.69], [-3.8, 5.35, 43.69], [-5.61, 5.34, 42.84], [-3.46, 0.66, 42.41], [-0.53, 0.65, 42.41], [-2.0, 2.22, 41.21], [-5.61, 0.65, 41.18], [-4.14, 5.34, 39.98], [-7.08, 5.35, 39.98], [-2.0, 0.66, 39.56], [-0.18, 0.66, 38.66], [-3.81, 0.65, 38.76], [-5.59, 0.65, 37.79], [-3.42, 2.21, 37.57], [-0.49, 2.22, 37.32], [-2.12, 0.67, 36.28], [-5.29, 5.34, 36.13], [-5.23, 0.66, 34.12], [-3.25, 2.25, 35.24], [-4.12, 5.34, 33.43], [-2.8, 0.64, 33.0], [-7.07, 5.35, 59.78], [-0.02, 3.79, 58.63], [-5.54, 3.78, 57.66], [-0.63, 2.22, 57.35], [-1.84, 3.78, 56.12], [-5.71, 2.22, 56.13], [-4.1, 3.78, 54.99], [-7.06, 3.78, 54.89], [-1.99, 2.22, 54.51], [-0.19, 2.22, 53.63], [-3.8, 2.22, 53.68], [-5.61, 2.22, 52.81], [-3.46, 3.79, 52.38], [-0.53, 3.78, 52.38], [-2.0, 5.35, 51.18], [-5.61, 3.78, 51.15], [-4.14, 2.21, 49.95], [-7.08, 2.22, 49.95], [-2.0, 3.79, 49.53], [-0.19, 3.78, 48.68], [-3.8, 3.78, 48.68], [-5.61, 3.78, 47.82], [-3.46, 2.22, 47.4], [-0.53, 2.21, 47.4], [-2.0, 3.79, 46.2], [-5.61, 2.22, 46.17], [-4.14, 3.78, 44.97], [-7.08, 3.79, 44.97], [-2.0, 2.22, 44.54], [-0.19, 2.22, 43.69], [-3.8, 2.22, 43.69], [-5.61, 2.22, 42.84], [-3.46, 3.79, 42.41], [-0.53, 3.78, 42.41], [-2.0, 5.35, 41.21], [-5.61, 3.78, 41.18], [-4.14, 2.21, 39.98], [-7.08, 2.22, 39.98], [-2.0, 3.79, 39.56], [-0.18, 3.79, 38.66], [-3.81, 3.78, 38.76], [-5.59, 3.78, 37.8], [-3.42, 5.35, 37.56], [-0.49, 5.35, 37.33], [-2.12, 3.8, 36.31], [-5.32, 2.22, 36.1], [-5.23, 3.77, 34.12], [-3.18, 5.35, 35.14], [-3.99, 2.21, 33.41], [-2.91, 3.8, 32.9]], "relaxed_positions_A": [[-1.8, 1.05, 7.42], [-3.61, 2.09, 7.96], [-3.61, 0.0, 9.83], [-3.61, 2.09, 11.73], [-1.81, 1.04, 12.16], [-3.61, 2.09, 13.91], [-1.81, 1.04, 14.35], [-3.61, 0.0, 16.25], [-1.81, 1.04, 18.14], [-3.61, 2.09, 18.59], [-1.81, 1.04, 20.33], [-3.61, 2.09, 20.77], [-3.61, 0.0, 22.67], [-3.61, 2.09, 24.56], [-1.81, 1.04, 25.01], [-3.62, 2.09, 26.75], [-1.81, 1.04, 27.2], [-3.63, 0.01, 29.1], [-1.91, 0.99, 31.11], [-3.98, 2.13, 31.37], [-3.61, 4.18, 7.42], [-5.42, 5.22, 7.96], [-5.42, 3.13, 9.83], [-5.42, 5.21, 11.73], [-3.61, 4.17, 12.16], [-5.42, 5.21, 13.91], [-3.61, 4.17, 14.35], [-5.42, 3.13, 16.25], [-3.61, 4.17, 18.14], [-5.42, 5.21, 18.59], [-3.61, 4.17, 20.33], [-5.42, 5.21, 20.77], [-5.42, 3.13, 22.67], [-5.42, 5.21, 24.56], [-3.61, 4.17, 25.01], [-5.41, 5.21, 26.74], [-3.61, 4.17, 27.18], [-5.47, 3.16, 29.07], [-3.56, 4.19, 30.92], [-5.32, 5.24, 31.65], [-5.42, 1.05, 7.42], [-7.22, 2.09, 7.96], [-7.22, 0.0, 9.83], [-0.0, 2.09, 11.73], [-5.42, 1.04, 12.16], [0.0, 2.09, 13.91], [-5.42, 1.04, 14.35], [0.0, 0.0, 16.25], [-5.42, 1.04, 18.14], [0.0, 2.09, 18.59], [-5.42, 1.04, 20.33], [0.0, 2.09, 20.77], [0.0, 0.0, 22.67], [0.0, 2.09, 24.56], [-5.42, 1.04, 25.01], [-0.01, 2.09, 26.74], [-5.43, 1.04, 27.19], [-7.2, 6.26, 29.06], [-5.63, 1.04, 30.95], [-0.14, 2.09, 31.54], [-7.22, 4.18, 7.42], [-1.8, 5.22, 7.96], [-1.81, 3.13, 9.83], [-1.81, 5.21, 11.73], [0.0, 4.17, 12.16], [-1.81, 5.21, 13.91], [0.0, 4.17, 14.35], [-1.81, 3.13, 16.25], [0.0, 4.17, 18.14], [-1.81, 5.21, 18.59], [0.0, 4.17, 20.33], [-1.81, 5.21, 20.77], [-1.81, 3.13, 22.67], [-1.81, 5.21, 24.56], [0.0, 4.17, 25.01], [-1.81, 5.21, 26.75], [-7.22, 4.17, 27.18], [-1.83, 3.09, 29.1], [-7.19, 4.12, 30.97], [-1.64, 5.22, 31.29], [-7.0, 2.21, 59.82], [0.06, 0.65, 58.66], [-5.47, 0.64, 57.7], [-0.56, 5.34, 57.39], [-1.76, 0.65, 56.15], [-5.63, 5.34, 56.16], [-4.02, 0.65, 55.03], [-6.98, 0.65, 54.93], [-1.91, 5.34, 54.55], [-0.11, 5.34, 53.67], [-3.72, 5.34, 53.71], [-5.53, 5.34, 52.85], [-3.39, 0.65, 52.42], [-0.45, 0.64, 52.42], [-1.92, 2.22, 51.22], [-5.53, 0.65, 51.19], [-4.07, 5.33, 49.99], [-7.0, 5.35, 49.99], [-1.92, 0.65, 49.57], [-0.11, 0.65, 48.71], [-3.73, 0.65, 48.71], [-5.53, 0.65, 47.86], [-3.39, 5.34, 47.44], [-0.45, 5.34, 47.44], [-1.92, 0.65, 46.24], [-5.53, 5.34, 46.21], [-4.07, 0.64, 45.01], [-7.0, 0.66, 45.01], [-1.92, 5.34, 44.58], [-0.11, 5.34, 43.73], [-3.73, 5.34, 43.73], [-5.53, 5.34, 42.87], [-3.39, 0.65, 42.45], [-0.45, 0.64, 42.45], [-1.92, 2.22, 41.25], [-5.53, 0.65, 41.22], [-4.07, 5.33, 40.02], [-7.0, 5.35, 40.02], [-1.92, 0.65, 39.6], [-0.1, 0.65, 38.69], [-3.72, 0.65, 38.79], [-5.51, 0.65, 37.84], [-3.32, 2.21, 37.62], [-0.42, 2.22, 37.36], [-2.03, 0.67, 36.21], [-5.22, 5.34, 36.16], [-5.19, 0.64, 34.27], [-3.21, 2.26, 35.27], [-4.11, 5.34, 33.48], [-2.82, 0.65, 33.02], [-7.0, 5.34, 59.82], [0.06, 3.78, 58.66], [-5.47, 3.77, 57.7], [-0.56, 2.22, 57.39], [-1.76, 3.78, 56.15], [-5.63, 2.21, 56.16], [-4.02, 3.78, 55.03], [-6.98, 3.77, 54.93], [-1.91, 2.21, 54.55], [-0.11, 2.21, 53.67], [-3.72, 2.22, 53.71], [-5.53, 2.21, 52.85], [-3.39, 3.78, 52.42], [-0.45, 3.77, 52.42], [-1.92, 5.34, 51.22], [-5.53, 3.78, 51.19], [-4.07, 2.21, 49.99], [-7.0, 2.22, 49.99], [-1.92, 3.78, 49.57], [-0.11, 3.78, 48.71], [-3.73, 3.78, 48.71], [-5.53, 3.77, 47.86], [-3.39, 2.22, 47.44], [-0.45, 2.21, 47.44], [-1.92, 3.78, 46.24], [-5.53, 2.21, 46.21], [-4.07, 3.77, 45.01], [-7.0, 3.78, 45.01], [-1.92, 2.22, 44.58], [-0.11, 2.21, 43.73], [-3.73, 2.21, 43.73], [-5.53, 2.21, 42.87], [-3.39, 3.78, 42.45], [-0.45, 3.77, 42.45], [-1.92, 5.34, 41.25], [-5.53, 3.78, 41.22], [-4.07, 2.21, 40.02], [-7.0, 2.22, 40.02], [-1.92, 3.78, 39.6], [-0.1, 3.78, 38.69], [-3.72, 3.77, 38.79], [-5.51, 3.77, 37.84], [-3.32, 5.34, 37.6], [-0.42, 5.35, 37.37], [-2.03, 3.8, 36.29], [-5.28, 2.21, 36.14], [-5.21, 3.78, 34.21], [-3.11, 5.34, 35.17], [-4.0, 2.2, 33.47], [-2.92, 3.79, 32.92]], "largest_force_eV_per_A": 0.066}, "notes_on_the_results": {"warnings": ["The slab of CaPtO₃ carries a field, by which its levels are put 0.17 eV higher at the interface than in its middle. The values are less sure for that.", "Alone, the slab of CaPtO₃ has states deep in its gap, as a face that isn't fully reconstructed does. Its bare levels, the dipole and the work may therefore be far from a real surface's, and so may the line-up where the crystals hardly bond.", "The joined cell has rearranged, moving an atom of O in CaPtO₃ by 1.5 Å, and another search could end elsewhere."]}, "run_times": ["structure search with the learned potential PET-MAD and D3 (180 atoms): 558 s on 16 vCPUs (AMD EPYC).", "r²SCAN+rVV10 potentials and edges of a bulk crystal in our DFT code, 2 runs (10 atoms): 5 to 8 s each on 16 vCPUs (AMD EPYC).", "HSE06 band edges of a bulk crystal in our DFT code, 2 runs (10 atoms): 6 to 9 s each on 16 vCPUs (AMD EPYC).", "r²SCAN+rVV10 relaxation of a slab in our DFT code, 6 runs (80 to 180 atoms): 103 to 1,963 s each on 16 vCPUs (Intel Xeon).", "r²SCAN+rVV10 single point of a slab in our DFT code, 5 runs (80 to 180 atoms): 93 to 634 s each on 16 vCPUs (Intel Xeon).", "r²SCAN+rVV10 single point of a slab in our DFT code, 2 runs (100 atoms): 415 to 908 s each on 16 vCPUs (Intel Xeon).", "r²SCAN+rVV10 relaxation of a slab in our DFT code (100 atoms): 421 s on 16 vCPUs (Intel Xeon)."]}